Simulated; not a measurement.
{"series": "Wet etching by F⁻, with 3 further water molecules: Si(OH)₂–OSiH₃, with OH or O⁻ on the centre", "what_changes": "the number of O⁻ groups on the centre", "about": "These values are gathered from the members' own records, and the series may have further members that aren't given here. A pair of members is compared in the methods that have both. The methods disagree on it if two put it in opposite orders, each by more than any stated margin, and it's otherwise too close to tell if one is within that margin. Signs are counted likewise. A percentage is null where the mean size is within the margin. Agreement between methods doesn't show that they're right.", "quantities": [{"quantity": "the free-energy barrier at 25 °C, in kJ/mol, as the largest rise from the separate reactants, their complex or an intermediate", "methods_and_checks": ["Each cluster is a free molecule, whose name gives the bond that breaks after a dash, or as atoms 1 and 2 of its SMILES, and one step's rate isn't a film's etch rate. The functionals' values are def2-TZVPD single points by PySCF 2.15.1, in SMD water unless another continuum is named, on B3LYP-D4's structures, which a learned potential proposed, and with B3LYP-D4's vibrations. Any CCSD(T) is Psi4 1.11's DLPNO, with MP2's correction to the basis limit and ωB97M-V's solvation. The separate reactants are the cluster alone, and the etchant with its waters, each at 1 mol/L but for water, which is pure. Every method's barrier is along the path whose top is the lowest found by ωB97M-V, though it may start from a minimum beside that path, and every method's highest free energy is on that same path, which needn't be the lowest by the other methods. These calculations missed their check against measurements. ωB97M-V's barriers are 13 kJ/mol (17%) off on average for molecules in water, and order 49 of 53 clearly different pairs rightly, but its differences are about as far off as the measured ones are large. Against films' etch rates it's 27 kJ/mol (30%) off for Si, Ge and their compounds, and 44 (54%) too low for metals' oxides. It orders only 24 of 35 clear pairs of films rightly, and wrongly makes nitride faster than silica in dilute HF, and Ge slower than Si in H₂O₂."], "members": [{"member": "Si(OH)₃–OSiH₃", "note": "Associative.", "ωB97M-V": 57.1, "PBE0-D3(BJ)": 58.0, "r²SCAN-D4": 48.9, "LC-ωPBE-D3(BJ)": 68.0, "CCSD(T)": 59.6, "ωB97M-V in C-PCM": 52.3}, {"member": "Si(OH)₂(O⁻)–OSiH₃", "note": "Associative. Its record lists a doubt.", "ωB97M-V": 57.5, "PBE0-D3(BJ)": 60.3, "r²SCAN-D4": 50.2, "LC-ωPBE-D3(BJ)": 63.7, "CCSD(T)": 65.2, "ωB97M-V in C-PCM": 49.5}], "agreement": {"margin": 4.0, "all methods": {"on_each_member's_sign": {"agree": 2, "disagree": 0}, "on_each_pair's_order": {"agree": 0, "disagree": 1}}, "PBE0-D3(BJ) against ωB97M-V": {"on_each_member's_sign": {"agree": 2, "disagree": 0}, "on_each_pair's_order": {"agree": 0, "disagree": 0, "too_close_to_tell": 1}, "mean_difference": 1.85, "mean_absolute_difference_as_percent_of_the_mean_size": 3.2, "mean_absolute_difference_in_changes_between_members_as_percent_of_their_mean_size": null}, "r²SCAN-D4 against ωB97M-V": {"on_each_member's_sign": {"agree": 2, "disagree": 0}, "on_each_pair's_order": {"agree": 0, "disagree": 0, "too_close_to_tell": 1}, "mean_difference": -7.75, "mean_absolute_difference_as_percent_of_the_mean_size": 13.5, "mean_absolute_difference_in_changes_between_members_as_percent_of_their_mean_size": null}, "LC-ωPBE-D3(BJ) against ωB97M-V": {"on_each_member's_sign": {"agree": 2, "disagree": 0}, "on_each_pair's_order": {"agree": 0, "disagree": 0, "too_close_to_tell": 1}, "mean_difference": 8.55, "mean_absolute_difference_as_percent_of_the_mean_size": 14.9, "mean_absolute_difference_in_changes_between_members_as_percent_of_their_mean_size": null}, "CCSD(T) against ωB97M-V": {"on_each_member's_sign": {"agree": 2, "disagree": 0}, "on_each_pair's_order": {"agree": 0, "disagree": 0, "too_close_to_tell": 1}, "mean_difference": 5.1, "mean_absolute_difference_as_percent_of_the_mean_size": 8.9, "mean_absolute_difference_in_changes_between_members_as_percent_of_their_mean_size": null}, "ωB97M-V in C-PCM against ωB97M-V": {"on_each_member's_sign": {"agree": 2, "disagree": 0}, "on_each_pair's_order": {"agree": 0, "disagree": 0, "too_close_to_tell": 1}, "mean_difference": -6.4, "mean_absolute_difference_as_percent_of_the_mean_size": 11.2, "mean_absolute_difference_in_changes_between_members_as_percent_of_their_mean_size": null}}}, {"quantity": "the path's highest free energy above the separate reactants at 25 °C, in kJ/mol", "methods_and_checks": ["Each cluster is a free molecule, whose name gives the bond that breaks after a dash, or as atoms 1 and 2 of its SMILES, and one step's rate isn't a film's etch rate. The functionals' values are def2-TZVPD single points by PySCF 2.15.1, in SMD water unless another continuum is named, on B3LYP-D4's structures, which a learned potential proposed, and with B3LYP-D4's vibrations. Any CCSD(T) is Psi4 1.11's DLPNO, with MP2's correction to the basis limit and ωB97M-V's solvation. The separate reactants are the cluster alone, and the etchant with its waters, each at 1 mol/L but for water, which is pure. Every method's barrier is along the path whose top is the lowest found by ωB97M-V, though it may start from a minimum beside that path, and every method's highest free energy is on that same path, which needn't be the lowest by the other methods. These calculations missed their check against measurements. ωB97M-V's barriers are 13 kJ/mol (17%) off on average for molecules in water, and order 49 of 53 clearly different pairs rightly, but its differences are about as far off as the measured ones are large. Against films' etch rates it's 27 kJ/mol (30%) off for Si, Ge and their compounds, and 44 (54%) too low for metals' oxides. It orders only 24 of 35 clear pairs of films rightly, and wrongly makes nitride faster than silica in dilute HF, and Ge slower than Si in H₂O₂."], "members": [{"member": "Si(OH)₃–OSiH₃", "ωB97M-V": 57.1, "PBE0-D3(BJ)": 58.0, "r²SCAN-D4": 47.3, "LC-ωPBE-D3(BJ)": 68.0, "CCSD(T)": 59.6, "ωB97M-V in C-PCM": 52.3}, {"member": "Si(OH)₂(O⁻)–OSiH₃", "ωB97M-V": 57.5, "PBE0-D3(BJ)": 60.3, "r²SCAN-D4": 50.2, "LC-ωPBE-D3(BJ)": 63.7, "CCSD(T)": 65.2, "ωB97M-V in C-PCM": 49.5}], "agreement": {"margin": 4.0, "all methods": {"on_each_member's_sign": {"agree": 2, "disagree": 0}, "on_each_pair's_order": {"agree": 0, "disagree": 1}}, "PBE0-D3(BJ) against ωB97M-V": {"on_each_member's_sign": {"agree": 2, "disagree": 0}, "on_each_pair's_order": {"agree": 0, "disagree": 0, "too_close_to_tell": 1}, "mean_difference": 1.85, "mean_absolute_difference_as_percent_of_the_mean_size": 3.2, "mean_absolute_difference_in_changes_between_members_as_percent_of_their_mean_size": null}, "r²SCAN-D4 against ωB97M-V": {"on_each_member's_sign": {"agree": 2, "disagree": 0}, "on_each_pair's_order": {"agree": 0, "disagree": 0, "too_close_to_tell": 1}, "mean_difference": -8.55, "mean_absolute_difference_as_percent_of_the_mean_size": 14.9, "mean_absolute_difference_in_changes_between_members_as_percent_of_their_mean_size": null}, "LC-ωPBE-D3(BJ) against ωB97M-V": {"on_each_member's_sign": {"agree": 2, "disagree": 0}, "on_each_pair's_order": {"agree": 0, "disagree": 0, "too_close_to_tell": 1}, "mean_difference": 8.55, "mean_absolute_difference_as_percent_of_the_mean_size": 14.9, "mean_absolute_difference_in_changes_between_members_as_percent_of_their_mean_size": null}, "CCSD(T) against ωB97M-V": {"on_each_member's_sign": {"agree": 2, "disagree": 0}, "on_each_pair's_order": {"agree": 0, "disagree": 0, "too_close_to_tell": 1}, "mean_difference": 5.1, "mean_absolute_difference_as_percent_of_the_mean_size": 8.9, "mean_absolute_difference_in_changes_between_members_as_percent_of_their_mean_size": null}, "ωB97M-V in C-PCM against ωB97M-V": {"on_each_member's_sign": {"agree": 2, "disagree": 0}, "on_each_pair's_order": {"agree": 0, "disagree": 0, "too_close_to_tell": 1}, "mean_difference": -6.4, "mean_absolute_difference_as_percent_of_the_mean_size": 11.2, "mean_absolute_difference_in_changes_between_members_as_percent_of_their_mean_size": null}}}]}